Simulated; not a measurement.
{"property": "how strain changes a point defect's energies", "host": "α-quartz", "formula": "SiO2", "defect": "B on a site of Si paired with B on a site of Si", "symbol": "B_Si–B_Si", "method": "Plane-wave PAW DFT, in a supercell of 144 sites with one k-point away from Γ, Gaussian smearing of 0.01 eV and no symmetry, at 0 K and without vibrations, dispersion or spin–orbit coupling. Each charge starts from its own lowest site, structure and spin, which a search of many sites, rebonded shapes and random moves had found in r²SCAN and HSE06, without strain and with an older build. HSE06 relaxed the atoms to 0.005 eV/Å without strain, and to 0.01 at each strain of the series. DD-r²SCAN and r²SCAN each moved the atoms again, without strain. Each method has its own lattice and elastic constants, and its cutoff's middle is 510 eV in HSE06, 570 eV in DD-r²SCAN and 570 eV in r²SCAN. DD-r²SCAN is a dielectric-dependent global hybrid on r²SCAN, whose 41.7% of exact exchange is the inverse of r²SCAN's optical permittivity. G₀W₀ gives only the slope of the host's gap, on r²SCAN's orbitals and lattice and among 4×4×2 k-points, and warned that its gap or screening isn't converged. Each relaxed cell was searched for lower electronic states, with an open shell's net spin held. A strained one starts from the unstrained structure and magnetic order, so another form may come lower under strain. Dipoles come from the stress less the perfect supercell's, averaged over the defect's own symmetry. Charged formation energies have Kumagai and Oba's correction, with r²SCAN's static permittivity and its slope in the strain. Their dipoles take the band edge's own slope, in place of the program's estimated offset.", "known_error": "Against measurements, and as a share of their mean size, HSE06 missed the volumes of 12 dopants in Si, Ge, GaAs and diamond by 20% on average, the pressure shifts of 16 levels in Si, Ge, GaAs and InP by 19%, and the traceless dipoles of 6 defects in Si and diamond by 26%, with every clear sign right. Most of those levels' shifts are largely the band's own. No other host was checked, and so no oxide or nitride.", "definitions": "Strain and stress are positive in tension. The conventional cell's a lies along x and its b in the plane of x and y, and tensors are listed as xx, yy, zz, yz, xz and xy. The elastic dipole is minus the formation energy's slope in the strain, with the atoms' chemical potentials fixed. The relaxation volume is that energy's slope in the pressure, where 1 Å³ is 6.24 meV/GPa. It's the crystal's change of volume at a fixed number of sites. An atom's listed neighbours are only its nearest, and may leave out bonds that are over about a tenth longer. A charged defect's values depend on where its electrons go, and have the Fermi level tied to the valence band's top unless they name the conduction band. Where a strain splits either edge, dipoles and slopes take its mean, while the series takes the highest valence state and the lowest conduction one. Under biaxial strain the crystal is a film on the named plane with a free face, and under uniaxial stress a bar along the named direction with free sides, both by linear elasticity. Slopes are for the printed orientation under each equivalent plane or direction. The series takes at each sign the one that lowers the energy most, as if the defect could turn. Each charge is oriented and turned by itself, so the difference of two charges' printed slopes needn't be a level's. The values hold only for the printed form and its copies under the host's symmetry. Any form on an unlike site or along an unlike bond wasn't strained, though it can lie close in energy and have slopes of the other sign.", "notes": ["In this host relaxation volumes, and the slopes that follow from them, can depend on the supercell's size. In r²SCAN a larger supercell changed 5 of 14 tested states' relaxation volumes in this host by 12 to 26%.", "A charged state's volume from the pressure series' energies is rough in this host. A level that involves a strongly relaxed state can depend on the cell. ", "At the charge -2: In the search this pair lay above its separated parts at every Fermi level, so it isn't bound, and would last only while they can't move.", "By the search it can also take the charge 0, at which it wasn't strained.", "All the methods share a supercell and k-point that needn't have the host's symmetry. Where an unpaired electron has nearly equal orbitals to choose from, that can pick one or turn the dipole."], "host_crystal": {"space_group": "P3_221", "a_b_c_Å": {"HSE06": [4.982, 4.982, 5.467], "DD-r²SCAN": [4.904, 4.904, 5.392], "r²SCAN": [4.919, 4.919, 5.416]}, "volume_per_atom_Å3": {"HSE06": 13.06, "DD-r²SCAN": 12.48, "r²SCAN": 12.61}, "bulk_modulus_GPa": {"HSE06": 32, "DD-r²SCAN": 36, "r²SCAN": 38}, "elastic_constants_in_HSE06_GPa": {"C11": 87, "C12": -3, "C13": 7, "C14": 20, "C24": -20, "C33": 94, "C44": 55, "C56": 20, "C66": 45}, "band_gap_eV": {"HSE06": 7.7, "DD-r²SCAN": 10.63, "r²SCAN": 6.61}, "gap_under_pressure_meV_per_GPa": {"HSE06": 105.0, "DD-r²SCAN": 129.0, "r²SCAN": 93.1, "G₀W₀": 77.2}, "dipole_to_add_per_unit_charge_for_the_conduction_band_in_HSE06_eV": [3.5, 3.5, 3.0, 0.0, 0.0, 0.0]}, "states": [{"charge": -1, "net_spin_μB": 1, "structure_in_HSE06": {"point_group_within_0.04_Å": "1", "in_words": "One B has 3 O at 1.42 to 1.44 Å and 1 O at 1.62 Å, and lies on a site of Si, which in the perfect crystal has 4 neighbours at a mean 1.61 Å. One B has 3 O at 1.43 to 1.44 Å and 1 O at 1.60 Å, and lies on a site of Si, which in the perfect crystal has 4 neighbours at a mean 1.61 Å. The host's other largest moves are O by 0.33 Å. The largest moments, in μB, are 0.83 on O.", "nearest_atoms_Å": ["B 1.24 -0.12 0.90", "B -1.24 0.05 -0.90", "O 2.40 -0.39 0.11", "O -0.95 -1.01 -1.82", "O 0.80 -1.31 1.55", "O 1.34 1.01 1.80", "O -2.15 -0.33 0.14", "O -1.63 1.27 -1.58", "O 0.16 0.37 -0.21"]}, "Bader_charges_and_volumes_in_HSE06": "B +2.46 e and 1.2 Å³; B +2.46 e and 1.2 Å³; the perfect host's O -1.68 e and 18.2 Å³; the perfect host's Si +3.35 e and 2.7 Å³", "elastic_dipole_eV": {"HSE06": [-6.8, -3.5, -7.3, -0.9, -0.2, -0.8], "DD-r²SCAN": [-6.5, -3.8, -7.7, -0.8, -0.2, -0.7], "r²SCAN": [-6.8, -3.6, -8.2, -1.1, -0.9, -1.0]}, "relaxation_volume_Å3": {"HSE06": -29.0, "DD-r²SCAN": -26.2, "r²SCAN": -25.5}, "relaxation_volume_with_the_Fermi_level_at_the_conduction_band_Å3": {"HSE06": -45.8, "DD-r²SCAN": -46.9, "r²SCAN": -40.4}, "slopes_of_the_formation_energy": {"meV_per_%_of_biaxial_strain": {"(0 0 1)": {"HSE06": 93, "DD-r²SCAN": 91, "r²SCAN": 86}}, "meV_per_%_of_strain_under_uniaxial_stress": {"[1 0 0]": {"HSE06": 58, "DD-r²SCAN": 50, "r²SCAN": 50}, "[1 1 0]": {"HSE06": 44, "DD-r²SCAN": 39, "r²SCAN": 35}, "[0 1 0]": {"HSE06": 31, "DD-r²SCAN": 27, "r²SCAN": 21}}}}, {"charge": -2, "net_spin_μB": 0, "structure_in_HSE06": {"point_group_within_0.1_Å": "1", "in_words": "One B has 4 O at 1.41 to 1.52 Å, and lies 0.23 Å from a site of Si, which in the perfect crystal has 4 neighbours at a mean 1.61 Å. One B has 4 O at 1.41 to 1.51 Å, and lies 0.17 Å from a site of Si, which in the perfect crystal has 4 neighbours at a mean 1.61 Å.", "nearest_atoms_Å": ["B -0.62 0.90 -0.80", "B 0.56 -0.93 0.80", "O 0.17 0.29 0.20", "O -1.53 -0.03 -1.53", "O 0.73 -2.04 -0.19", "O -1.53 1.95 -0.22", "O -0.39 -1.44 1.84", "O 1.88 -0.75 1.51", "O 0.23 1.59 -1.85"]}, "Bader_charges_and_volumes_in_HSE06": "B +2.47 e and 1.2 Å³; B +2.46 e and 1.2 Å³", "elastic_dipole_eV": {"HSE06": [-4.3, -6.7, -8.2, 0.4, -0.5, 1.5], "DD-r²SCAN": [-4.5, -7.1, -9.0, 0.5, -0.4, 1.6], "r²SCAN": [-4.4, -6.8, -9.0, 0.5, -0.3, 1.5]}, "relaxation_volume_Å3": {"HSE06": -31.6, "DD-r²SCAN": -29.8, "r²SCAN": -27.5}, "relaxation_volume_with_the_Fermi_level_at_the_conduction_band_Å3": {"HSE06": -65.2, "DD-r²SCAN": -71.1, "r²SCAN": -57.3}, "slopes_of_the_formation_energy": {"meV_per_%_of_biaxial_strain": {"(0 0 1)": {"HSE06": 98, "DD-r²SCAN": 101, "r²SCAN": 92}}, "meV_per_%_of_strain_under_uniaxial_stress": {"[1 0 0]": {"HSE06": 36, "DD-r²SCAN": 30, "r²SCAN": 26}, "[1 1 0]": {"HSE06": 37, "DD-r²SCAN": 32, "r²SCAN": 29}, "[0 1 0]": {"HSE06": 68, "DD-r²SCAN": 67, "r²SCAN": 60}}}}], "levels": [{"transition": "(-1/-2)", "above_the_valence_band_eV": {"HSE06": 3.93, "DD-r²SCAN": 5.87, "r²SCAN": 3.09}, "growth_of_its_distance_from_the_valence_band_meV_per_GPa": {"HSE06": -16, "DD-r²SCAN": -22, "r²SCAN": -13}, "growth_of_its_distance_from_the_conduction_band_meV_per_GPa": {"HSE06": 121, "DD-r²SCAN": 151, "r²SCAN": 106}}], "agreement_of_the_methods": "Each of the defect's volumes and slopes has 3 methods. Of the 14 that aren't close to zero, they agree on every sign, and their range is a median 17% of the largest size. They agree on the order of the charges' volumes.", "series_in_HSE06": {"hydrostatic_pressure": {"volume_change_%": [-1.5, 0.0, 1.5], "pressure_GPa": [0.52, 0.0, -0.45], "band_gap_eV": [7.754, 7.702, 7.649], "charge_-1": {"change_in_formation_energy_meV": [-86, 0, 80], "mean_distance_from_B_to_its_3_nearest_O_Å": [1.433, 1.434, 1.434], "mean_distance_from_B_to_its_4_nearest_O_Å": [1.476, 1.477, 1.479]}, "charge_-2": {"change_in_formation_energy_meV": [-91, 0, 83], "mean_distance_from_B_to_its_4_nearest_O_Å": [1.48, 1.481, 1.482]}, "(-1/-2)_above_the_valence_band_eV": [3.923, 3.928, 3.931]}, "biaxial_strain_on_(0 0 1)": {"strain_%": [-2.0, -1.0, 0.0, 1.0, 2.0], "stress_GPa": [-1.82, -0.88, 0.0, 0.78, 1.53], "volume_change_per_unit_strain": 1.85, "band_gap_eV": [7.834, 7.768, 7.702, 7.633, 7.55], "rise_of_the_valence_top_beyond_its_mean_slope_meV": [-1, -1, 0, 4, 21], "charge_-1": {"change_in_formation_energy_meV": [-185, -92, 0, 86, 154], "mean_distance_from_B_to_its_3_nearest_O_Å": [1.433, 1.433, 1.434, 1.434, 1.435], "mean_distance_from_B_to_its_4_nearest_O_Å": [1.475, 1.476, 1.477, 1.478, 1.48]}, "charge_-2": {"change_in_formation_energy_meV": [-193, -95, 0, 87, 144], "mean_distance_from_B_to_its_4_nearest_O_Å": [1.479, 1.48, 1.481, 1.482, 1.482]}, "(-1/-2)_above_the_valence_band_eV": [3.92, 3.925, 3.928, 3.929, 3.918]}, "uniaxial_stress_along_[1 0 0]_unless_another_is_named": {"strain_%": [-1.0, 0.0, 1.0], "stress_GPa": [-0.8, 0.0, 0.8], "volume_change_per_unit_strain": 0.89, "band_gap_eV": [7.733, 7.702, 7.657], "rise_of_the_valence_top_beyond_its_mean_slope_meV": [0, 0, 13], "charge_-1": {"direction": ["[1 0 0]", null, "[0 1 0]"], "change_in_formation_energy_meV": [-55, 0, 18], "mean_distance_from_B_to_its_3_nearest_O_Å": [1.434, 1.434, 1.434], "mean_distance_from_B_to_its_4_nearest_O_Å": [1.477, 1.477, 1.478]}, "charge_-2": {"direction": ["[0 1 0]", null, "[1 0 0]"], "change_in_formation_energy_meV": [-64, 0, 10], "mean_distance_from_B_to_its_4_nearest_O_Å": [1.481, 1.481, 1.481]}, "(-1/-2)_above_the_valence_band_eV": [3.919, 3.928, 3.92]}}, "run_times": ["HSE06 relaxation and search for lower states of the perfect supercell, in the DFT code (144 atoms): 24 s on one H200.", "HSE06 relaxation and search for lower states, in the DFT code, 2 runs (144 atoms): 22 to 24 s each on one H200.", "HSE06 relaxations and searches for lower states under strain of the perfect supercell, in the DFT code (144 atoms): 37 s on one H100.", "HSE06 relaxations and searches for lower states under strain of the perfect supercell, in the DFT code, 3 runs (144 atoms): 38 to 68 s each on one H200.", "HSE06 relaxations and searches for lower states under strain, in the DFT code, 2 runs (144 atoms): 146 to 180 s each on one H200.", "DD-r²SCAN relaxation and search for lower states of the perfect supercell, in the DFT code (144 atoms): 47 s on one H200.", "DD-r²SCAN relaxation and search for lower states, in the DFT code, 2 runs (144 atoms): 40 to 42 s each on one H200.", "r²SCAN relaxation and search for lower states of the perfect supercell, in the DFT code (144 atoms): 97 s on 8 vCPUs (AMD EPYC).", "r²SCAN relaxation and search for lower states, in the DFT code, 2 runs (144 atoms): 153 to 484 s each on 8 vCPUs (Intel Xeon)."]}